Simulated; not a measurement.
{"formula": "FeSc7Cl12", "space_group": "R-3", "property": "Bader charges", "method": {"name": "r²SCAN, with Bader's analysis of the density", "program": "our DFT code", "known_error": "In our tests on over 100 crystals, our DFT code's and VASP's mean charges of an element differed by 0.01 e in the median, and by about 0.3 e at most, in perchlorates, where our DFT code's match a calculation with all the electrons."}, "notes": ["Sites are numbered by element in the order of the structure's list, and are given only where an element's atoms differ by 0.05 e or more.", "A Bader charge is not an oxidation state: in a salt it's usually smaller, and in an alloy it also counts how the atoms share the space.", "Our own script averages the atoms' charges, and gives any maximum of the density on a bond between two like atoms of a non-metal or metalloid to those atoms.", "The remaining notes are on the crystal's structure and ground state.", "r²SCAN can choose the wrong magnetic order, or give one to a crystal that really has none."], "caution": "The crystal's structure or ground state is in some doubt; see the notes after the results.", "values": {"mean_charges_e": {"Fe": -2.45, "Sc": 1.66, "Cl": -0.76}, "charges_of_unlike_sites_e": {"Sc1": 1.93, "Sc2": 1.61}, "mean_basin_volumes_Å3": {"Fe": 25.9, "Sc": 11.2, "Cl": 30.1}}, "structure": {"cell": {"a": 13.297, "c": 9.189}, "sites": [["Fe", "3a", 0, 0, 0], ["Sc", "3b", 0, 0, 0.5], ["Sc", "18f", 0.0437, 0.1664, 0.8572], ["Cl", "18f", 0.0213, 0.5851, 0.6573], ["Cl", "18f", 0.0468, 0.1693, 0.3363]], "relaxed_in": "r²SCAN", "starting_structure": "a guess, made by putting other elements into another crystal's structure, and relaxing or resizing it with learned potentials"}, "ground_state": {"method": "r²SCAN", "program": "our DFT code", "energy_above_hull_meV_per_atom": 0, "magnetic_order": "antiferromagnetic"}, "notes_on_the_results": {"notes": ["The remaining notes are on the crystal's structure and ground state.", "Without a U, the gap in r²SCAN of a compound with moments on an open d shell can be several times too narrow."]}, "run_times": {"this_property": ["Our DFT code, r²SCAN single point with Bader charges (40 atoms, 108 k-points, spin-polarised): 10 min on 16 vCPUs (AMD EPYC)."]}}